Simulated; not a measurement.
{"formula": "La6MnBr10", "space_group": "P-1", "property": "band gap", "method": {"name": "HSE06, without phonons or spin–orbit coupling", "program": "dft", "known_error": "In our tests on 44 magnetic insulators of 3d metals, HSE06 missed the measured gap, mostly an edge of absorption, by 0.7 eV on average, and was usually too wide."}, "notes": ["Whether the gap is direct is judged in the zone of the magnetic cell, which is twice as large as the crystal's primitive cell and folds its bands.", "HSE06 can hold up moments and open a false gap in a compound that is really a metal, as many with one d electron or a mixed valence are.", "The remaining notes are on the crystal's structure and ground state.", "r²SCAN+rVV10 can choose the wrong magnetic order, or give one to a crystal that really has none."], "caution": "Some of these results are doubtful; see the notes after them.", "values": {"band_gap_eV": 0.85, "gap_type": "indirect", "least_direct_gap_eV": 0.94}, "structure": {"cell": {"a": 7.826, "b": 9.194, "c": 9.424, "alpha": 109.44, "beta": 112.48, "gamma": 98.89}, "sites": [["La", "2i", 0.0836, 0.7183, 0.9609], ["La", "2i", 0.221, 0.0741, 0.8221], ["La", "2i", 0.3459, 0.1914, 0.3485], ["Mn", "1a", 0, 0, 0], ["Br", "2i", 0.0789, 0.2003, 0.5162], ["Br", "2i", 0.2287, 0.4241, 0.96], ["Br", "2i", 0.255, 0.5106, 0.385], ["Br", "2i", 0.3869, 0.7812, 0.8313], ["Br", "2i", 0.4573, 0.8733, 0.2987]], "relaxed_in": "r²SCAN+rVV10", "starting_structure": "a guess, made by putting other elements into another crystal's structure, and relaxing or resizing it with learned potentials"}, "ground_state": {"method": "r²SCAN+rVV10", "program": "dft", "energy_above_hull_meV_per_atom": 41, "band_gap_eV": 0.5, "magnetic_order": "antiferromagnetic"}, "notes_on_the_results": {"notes": ["HSE06's state is the lower of two that were found with the d or f orbitals filled differently, by 39 meV per atom.", "The remaining notes are on the crystal's structure and ground state.", "The crystal's relaxation moved far from the starting structure.", "The crystal's relaxation began in space group P1 with 17 atoms in the primitive cell, and ended within 0.03 Å of the higher symmetry of space group P-1."]}, "run_times": {"this_property": ["HSE06 single point with band energies, 2 runs (34 atoms, 6 k-points, bands at 7 k-points, spin-polarised): 1.7 to 3.5 min each on 32 vCPUs.", "PBEsol+U single point, 2 runs (34 atoms, 4 k-points, spin-polarised): 20 to 23 s each on 4 vCPUs (Intel Xeon).", "PBEsol+U search for the lowest filling of the orbitals (34 atoms, 4 k-points, spin-polarised, light settings): 52 s on 4 vCPUs (Intel Xeon).", "Together these used 2.9 vCPU-hours."]}}